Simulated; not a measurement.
{"material": "amorphous Si₈₅Al₁₅ oxide", "family": "silicate, aluminate and oxynitride glasses", "design": {"Al": 15, "Mg": 0, "Sr": 0, "La": 0, "Y": 0, "Sc": 0, "Ta": 0, "Ti": 0, "nitrogen": 0}, "nominal_atomic_percent": {"Si": 29.06, "Al": 5.13, "O": 65.81}, "method": "One small cell of this glass, which a learned potential quenched from the melt. r²SCAN in the DFT code relaxed the atoms without spin, in a cell whose volume the potential had set, and HSE06 was run on the result. A gap lies between a cell's highest filled and lowest empty levels at Γ, so tail and defect states count. The formation energy is from the elements' crystals and O₂ and N₂ molecules, with no correction. The quench is many orders of magnitude faster than any real melt's, and the glass has no hydrogen or pores, so a deposited film may be denser or lighter. This composition may crystallise or unmix when it is really melted.", "check_against_measurements": "None of these values has been checked against measurements.", "atoms_in_the_cell": {"Al": 4, "O": 52, "Si": 23}, "shows_crystalline_order": false, "formation_energy_ev_per_atom": -2.912, "r2scan_gap_ev": 4.839, "hse06_gap_ev": 5.921, "relaxation": {"converged": true, "steps": 6, "energy_change_ev": -0.083, "largest_force_left_ev_per_angstrom": 0.051}, "structure_from_the_learned_potential": {"cubic_cell_side_angstrom": 10.547, "positions_angstrom": {"Al": [[1.039, 1.936, 3.917], [4.264, 7.853, 6.046], [8.654, 10.347, 6.712], [3.136, 9.07, 8.5]], "O": [[2.834, 9.142, 3.106], [4.859, 9.24, 8.658], [7.038, 1.705, 3.199], [9.595, 1.595, 3.513], [4.701, 0.532, 3.302], [9.521, 9.395, 7.863], [9.927, 7.74, 9.787], [6.977, 10.21, 7.224], [2.039, 8.569, 9.735], [8.897, 10.004, 5.029], [6.406, 4.686, 8.811], [7.362, 2.942, 7.163], [1.427, 9.014, 5.371], [1.117, 6.599, 0.729], [8.584, 2.912, 9.185], [5.825, 7.85, 6.697], [8.42, 9.897, 2.429], [8.59, 2.475, 1.212], [5.765, 2.226, 9.454], [1.631, 1.949, 2.289], [5.326, 6.65, 10.084], [1.907, 4.069, 0.755], [0.38, 2.141, 10.468], [0.802, 7.422, 3.418], [8.888, 6.555, 3.048], [9.943, 4.561, 0.243], [4.432, 4.23, 10.421], [1.846, 5.134, 6.54], [10.268, 5.698, 5.124], [5.45, 8.584, 3.659], [4.803, 6.717, 2.055], [8.468, 9.842, 10.379], [0.384, 4.99, 2.654], [6.484, 6.029, 3.92], [2.48, 10.338, 7.497], [0.346, 10.016, 3.208], [7.039, 5.555, 1.386], [2.008, 0.962, 5.006], [5.194, 2.41, 1.509], [6.899, 8.124, 1.123], [3.869, 5.382, 8.179], [6.292, 0.097, 1.205], [9.993, 3.969, 7.066], [4.046, 6.742, 4.737], [3.882, 9.612, 5.426], [0.831, 3.336, 4.872], [3.005, 7.588, 7.271], [3.135, 1.936, 10.525], [9.444, 1.356, 6.941], [1.318, 6.256, 8.756], [7.382, 8.13, 8.8], [8.195, 4.036, 3.315]], "Si": [[2.334, 10.263, 5.926], [6.853, 3.158, 8.693], [9.56, 3.008, 0.037], [0.495, 4.495, 5.89], [5.171, 6.941, 3.618], [10.365, 6.18, 3.597], [4.224, 9.636, 3.779], [7.648, 5.525, 2.908], [1.35, 8.868, 3.752], [4.975, 5.278, 9.341], [1.785, 2.442, 0.781], [0.959, 7.401, 9.875], [9.366, 10.423, 3.593], [8.993, 2.773, 7.399], [7.527, 9.595, 1.118], [5.804, 1.165, 2.305], [4.603, 2.649, 0.04], [8.841, 8.778, 9.164], [6.253, 8.899, 7.861], [0.725, 5.095, 1.08], [8.362, 2.521, 2.827], [6.026, 6.793, 0.974], [2.48, 6.055, 7.68]]}}, "structure_relaxed_by_dft": {"cubic_cell_side_angstrom": 10.547, "positions_angstrom": {"Al": [[1.082, 1.929, 3.908], [4.279, 7.834, 6.055], [8.655, 10.345, 6.733], [3.127, 9.094, 8.512]], "O": [[2.818, 9.166, 3.119], [4.846, 9.264, 8.661], [7.029, 1.706, 3.199], [9.585, 1.603, 3.501], [4.692, 0.524, 3.302], [9.538, 9.396, 7.878], [9.914, 7.733, 9.8], [6.988, 10.227, 7.259], [2.012, 8.594, 9.735], [8.895, 10.023, 5.037], [6.388, 4.674, 8.786], [7.37, 2.923, 7.172], [1.4, 9.036, 5.385], [1.123, 6.607, 0.723], [8.582, 2.916, 9.175], [5.833, 7.868, 6.708], [8.415, 9.879, 2.439], [8.587, 2.476, 1.199], [5.781, 2.217, 9.457], [1.637, 1.954, 2.266], [5.325, 6.635, 10.088], [1.91, 4.057, 0.723], [0.372, 2.127, 10.454], [0.794, 7.457, 3.413], [8.906, 6.544, 3.044], [9.95, 4.553, 0.264], [4.429, 4.211, 10.412], [1.853, 5.111, 6.537], [10.297, 5.702, 5.118], [5.436, 8.579, 3.668], [4.804, 6.696, 2.068], [8.471, 9.838, 10.376], [0.428, 5.006, 2.651], [6.502, 6.042, 3.92], [2.458, 10.353, 7.503], [0.34, 10.049, 3.215], [7.046, 5.554, 1.397], [2.04, 0.96, 4.997], [5.178, 2.392, 1.508], [6.892, 8.117, 1.132], [3.858, 5.39, 8.183], [6.298, 0.092, 1.202], [9.983, 3.977, 7.06], [4.051, 6.723, 4.744], [3.872, 9.593, 5.436], [0.807, 3.319, 4.867], [3.0, 7.593, 7.271], [3.131, 1.911, 10.505], [9.464, 1.363, 6.935], [1.309, 6.261, 8.755], [7.376, 8.146, 8.805], [8.215, 4.036, 3.305]], "Si": [[2.33, 10.263, 5.939], [6.85, 3.151, 8.684], [9.564, 3.007, 0.028], [0.497, 4.483, 5.887], [5.174, 6.938, 3.628], [10.387, 6.189, 3.59], [4.217, 9.629, 3.795], [7.66, 5.526, 2.912], [1.342, 8.9, 3.769], [4.97, 5.27, 9.332], [1.782, 2.436, 0.753], [0.946, 7.41, 9.867], [9.355, 10.43, 3.6], [8.994, 2.767, 7.387], [7.537, 9.592, 1.115], [5.797, 1.147, 2.308], [4.599, 2.628, 0.028], [8.841, 8.773, 9.158], [6.243, 8.922, 7.874], [0.741, 5.1, 1.071], [8.362, 2.516, 2.809], [6.02, 6.778, 0.986], [2.469, 6.067, 7.673]]}}, "run_times": ["a learned potential's quench at 7 K/ps in LAMMPS, 4 melts to a run, 4 runs (398 to 400 atoms): 3,252 to 4,182 s each on 4 vCPUs (AMD EPYC).", "a learned potential's quench of 6 small cells in LAMMPS (79 atoms): 290 s on 4 vCPUs (AMD EPYC).", "r²SCAN relaxation, 6 runs (79 atoms): 15 to 55 s each on 16 vCPUs (AMD EPYC, Intel Xeon).", "r²SCAN single point, 6 runs (79 atoms): 5 to 8 s each on 16 vCPUs (AMD EPYC).", "HSE06 single point, 6 runs (79 atoms): 11 to 18 s each on 16 vCPUs (AMD EPYC)."]}